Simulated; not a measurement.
{"material": "P-4m2 InGaSb₂(100) [zincblende (110)] on Fd-3m C(110)", "family": "junctions of semiconductors and insulators", "design": {"substrate": "C", "film": "InGaSb2", "fit": 1}, "method": "One abrupt interface between two stoichiometric slabs in vacuum, at 0 K, with the film strained to the substrate. Indices are on the axes of each space group's standard setting. Each crystal was relaxed beforehand in r²SCAN+rVV10 in VASP. The learned potential PET-MAD ranked its faces and endings, and with D3 chose the arrangement, and but for magnetic metals and some other magnets set the film's thinning and inner displacements and each slab's far face, which DFT holds as they are. r²SCAN+rVV10 in our DFT code (PAW, 480 eV, dipole correction) relaxed up to 6 Å on each side of the interface, and the same atoms of each slab alone, for up to three pairs of endings. The values are those of the pair with the highest work of separation less the cost of its two cuts, which is the potential's less what the bare slabs gain in DFT. A bare slab of diamond, Si, Ge or SiC is then run again, as a single point, from alternating spins on its atoms that lack a fourth neighbour. If that lowers it by over 0.02 J/m², the joined cell is run from the same start. A cell that spin lowers by over 0.005 J/m², and leaves with a force of over 0.3 eV/Å, is relaxed again with it, and each cell's lowest state counts. That is done for the first pair of endings, and for any other that trails it by less than the first's bare slabs gain plus 0.15 J/m², and their ranking then counts each joined cell's gain too. Band edges are those of the unstrained bulk crystals in HSE06, plus any spin–orbit shift, lined up by the atoms' potentials in each slab's middle, and followed to the interface along any field there. The spin–orbit shifts of InGaSb₂ are HSE06's own, on that build. They're how far the whole zone's edges move, against the mean potential, when the coupling is turned on.", "check_against_measurements": {"summary": "The valence offsets were compared with published measurements on 103 pairs, whatever face was measured, and the conduction offsets on 40, many of them derived from measured gaps. They were 0.91 and 0.93 eV off (root mean square). Half of the valence offsets were within 0.38 eV, but 19 missed by over 1 eV, and the worst by 3.9 eV. Sorted afterwards, those with a face that is said to be made neutral by a partly filled plane, or with a warning of a field, did no better than predicting no change, and those with a gap of over 6 eV were about 1.2 eV off. The work and the dipole are unchecked. About a fifth of the library was added after this comparison: most of its magnets, ordered alloys and semimetals, every crystal of over 24 atoms, and those with Pr, Nd or a noble gas.", "properties": {"valence offset": {"bar": "missed, with a mean error in a change of 0.92 eV, against a bar of 0.35 and 1.76 for predicting no change", "least_change_taken_as_resolved": "0.95 eV"}, "conduction offset": {"bar": "missed, with a mean error in a change of 0.70 eV, against a bar of 0.35 and 1.42 for predicting no change", "least_change_taken_as_resolved": "0.95 eV"}}}, "known_limit": "Our DFT code often warns that a k-mesh, which is shifted off Γ, lacks the crystal's symmetry. For 107 bulk crystals with that warning, the HSE06 gaps were within 0.1 eV of VASP's. Its effect on the slabs is untested.", "warnings": ["Under this face, InGaSb₂'s ordered cell has planes with unlike shares of In and Ga, where a random alloy's are alike. So its bare levels and the values belong to this ordering and ending, and needn't be the alloy's.", "InGaSb₂ is a small ordered cell, which stands for a crystal whose mixed atoms are usually disordered. Its gap and band edges may differ from a random one's by a few tenths of an eV.", "Nothing tests how far the two crystals would react in time, or whether this interface could be grown. Other faces, endings or oxygen contents can give very different values."], "caution": "Some of these results are doubtful; see the notes after them.", "substrate": {"formula": "C", "space_group": "Fd-3m", "lattice_lengths_A": [3.559, 3.559, 3.559], "face": "(110)", "cells_in_the_ending": 1, "outer_planes_before_relaxing": "C₂, C₂ at 1.3 Å, C₂ at 2.5 Å", "hse06_gap_eV": 5.3, "r2scan_rvv10_gap_without_spin_orbit_coupling_eV": 4.34, "spin_orbit_coupling_included": false, "bare_ionisation_energy_eV": 6.65, "bare_electron_affinity_eV": 1.35}, "film": {"formula": "InGaSb2", "space_group": "P-4m2", "lattice_lengths_A": [4.445, 4.445, 6.388], "face": "(100)", "cells_in_the_ending": 1, "outer_planes_before_relaxing": "GaSb, InSb at 2.2 Å", "on_the_relaxed_bare_face": "each element's outermost atom lies at a depth of 0.0 Å for Sb, 0.9 Å for Ga and 2.5 Å for In", "note": "The lattice lengths are the unstrained crystal's, and the bare levels the strained film's.", "hse06_gap_eV": 0.08, "r2scan_rvv10_gap_without_spin_orbit_coupling_eV": 0.06, "spin_orbit_coupling_included": true, "bare_ionisation_energy_eV": 4.49, "bare_electron_affinity_eV": 4.4}, "fit": "1 cell of InGaSb₂(100) on 3 of C(110), with [010] along [1-1-2], in 26.9 Å² and 92 atoms; the film is strained by −1.9% and −3.5% in the plane and +2.2% along its normal", "values": {"valence_offset_eV": 0.36, "conduction_offset_eV": -4.86, "work_of_separation_J_per_m2": 2.31, "shortest_distance_across_A": 1.99, "interface_dipole_eV": -1.81, "alignment": "straddling (type I), with the lower conduction edge in InGaSb₂ and the higher valence edge in InGaSb₂"}, "standard_errors": {"valence_offset_eV": 0.2, "conduction_offset_eV": 0.2, "interface_dipole_eV": 0.2}, "definitions": {"valence_offset_eV": "The film's valence edge less the substrate's.", "conduction_offset_eV": "The film's conduction edge less the substrate's.", "work_of_separation_J_per_m2": "The energy to part the interface into two relaxed slabs, with the film still strained.", "shortest_distance_across_A": "The shortest distance between an atom of the substrate and one of the film.", "interface_dipole_eV": "How far joining raises the film's levels against the substrate's, from where a common vacuum level puts them.", "standard_errors": "Rough allowances for tied endings, a field in a slab, charge in r²SCAN's bands or a semimetal's gap on the k-mesh. They aren't statistical, and leave out the method's own error."}, "search": ["the learned potential PET-MAD, with D3's dispersion, relaxed 32 placings of 2 pairs of endings, and has a work of separation of 2.64 J/m² for this one", "C ends, before relaxing and in one cell of its face, in C₂, C₂ at 1.3 Å, C₂ at 2.5 Å", "InGaSb₂ ends, before relaxing and in one cell of its face, in GaSb, InSb at 2.2 Å", "InGaSb₂'s indices are on its ordered cell's axes, and its (100) is the (110) face of its parent zincblende", "the far face of C, away from the interface, is capped with hydrogen, which the count of atoms includes"], "other_endings": ["in the same DFT with InGaSb₂ ending in InSb, GaSb at 2.2 Å, which ranks 0.49 J/m² behind: valence offset +0.72 eV, conduction offset −4.50 eV, dipole −1.62 eV and work of separation 1.83 J/m², with a bare ionisation energy of 4.32 eV for InGaSb₂ and In–C nearest across (its joined cell's furthest atom, of In, moved 0.88 Å; less sure, for next to no gap in the joined cell and states deep in a bare slab's gap)"], "bonding": "shortest distance across 1.99 Å (Ga–C, the film's atom first); contacts within 1.17 times their covalent radii and 0.7 Å of both atoms' shortest: Ga–C 11.2 per nm² at 1.99–2.10 Å, Sb–C 11.2 per nm² at 2.16–2.34 Å", "structure": {"cell_A": [[2.516, 3.559, 0.0], [-5.033, 3.559, 0.0], [0.0, 0.0, 50.4]], "symbols": "C C C C C C C C C C C C C C C C C C C C C C H H C C C C C C C C C C C C C C C C C C C C C C H H C C C C C C C C C C C C C C C C C C C C C C H H In Sb Ga Sb In Sb Ga Sb In Sb Ga Sb In Sb Ga Sb In Sb Ga Sb", "substrate_atoms": 72, "positions_from_the_learned_potential_A": [[-1.26, 6.21, 8.18], [-2.52, 5.36, 8.18], [-2.52, 4.44, 9.41], [-1.26, 3.56, 9.41], [-1.26, 6.23, 10.67], [-2.52, 5.34, 10.67], [-2.52, 4.45, 11.92], [-1.26, 3.56, 11.92], [-3.77, 2.67, 13.18], [-2.52, 5.34, 13.18], [-2.52, 4.45, 14.44], [-1.26, 3.56, 14.44], [-3.77, 2.67, 15.7], [-2.52, 5.34, 15.7], [-2.52, 4.45, 16.95], [-1.26, 3.56, 16.95], [-3.77, 2.67, 18.22], [-2.52, 5.35, 18.21], [-2.51, 4.47, 19.46], [-1.26, 3.58, 19.45], [-1.2, 6.18, 20.73], [-2.51, 5.39, 20.75], [-3.78, 3.25, 7.27], [-2.52, 4.76, 7.27], [1.26, 2.65, 8.18], [-0.0, 1.8, 8.18], [-0.0, 0.89, 9.41], [-3.78, 3.56, 9.41], [1.26, 2.67, 10.67], [0.0, 1.78, 10.67], [0.0, 0.89, 11.92], [-3.77, 3.56, 11.92], [1.26, 2.67, 13.18], [0.0, 1.78, 13.18], [-0.0, 0.89, 14.44], [-3.77, 3.56, 14.44], [1.26, 2.67, 15.7], [0.0, 1.78, 15.7], [0.0, 0.89, 16.95], [-3.77, 3.56, 16.95], [1.26, 2.66, 18.21], [-0.0, 1.78, 18.22], [-0.01, 0.89, 19.5], [-3.77, 3.57, 19.5], [1.24, 2.65, 20.76], [-0.04, 1.83, 20.78], [1.26, 3.25, 7.27], [-0.0, 1.2, 7.27], [-1.26, 2.65, 8.18], [-2.52, 1.8, 8.18], [-0.0, 4.44, 9.41], [1.26, 3.56, 9.41], [-1.26, 2.67, 10.67], [0.0, 5.34, 10.67], [0.0, 4.45, 11.92], [1.26, 3.56, 11.92], [-1.26, 2.67, 13.18], [0.0, 5.34, 13.18], [0.0, 4.45, 14.44], [1.26, 3.56, 14.44], [-1.26, 2.67, 15.7], [0.0, 5.34, 15.7], [0.0, 4.45, 16.95], [1.26, 3.56, 16.95], [-1.26, 2.67, 18.2], [0.0, 5.34, 18.2], [0.0, 4.43, 19.44], [1.26, 3.54, 19.47], [-1.29, 2.65, 20.64], [0.02, 5.3, 20.67], [-1.26, 3.25, 7.27], [-0.0, 4.76, 7.27], [-3.81, 5.07, 42.38], [1.25, 4.16, 43.13], [0.39, 4.77, 40.67], [-2.09, 3.85, 40.6], [-3.44, 4.8, 38.34], [1.47, 4.0, 38.34], [0.33, 4.8, 36.07], [-2.12, 3.87, 36.07], [-3.44, 4.8, 33.8], [1.47, 4.0, 33.79], [0.33, 4.8, 31.52], [-2.12, 3.87, 31.53], [-3.44, 4.8, 29.26], [1.47, 4.0, 29.25], [0.31, 4.81, 27.02], [-2.13, 3.87, 26.96], [-3.48, 4.87, 24.76], [1.42, 4.07, 24.66], [1.23, 4.21, 22.02], [-2.5, 3.81, 22.23]], "relaxed_positions_A": [[-1.26, 6.21, 8.18], [-2.52, 5.36, 8.18], [-2.52, 4.44, 9.41], [-1.26, 3.56, 9.41], [-1.26, 6.23, 10.67], [-2.52, 5.34, 10.67], [-2.52, 4.45, 11.92], [-1.26, 3.56, 11.92], [-3.77, 2.67, 13.18], [-2.52, 5.34, 13.18], [-2.52, 4.45, 14.44], [-1.26, 3.56, 14.44], [-3.77, 2.67, 15.7], [-2.52, 5.34, 15.7], [-2.52, 4.45, 16.95], [-1.26, 3.56, 16.95], [-3.78, 2.67, 18.22], [-2.52, 5.35, 18.21], [-2.51, 4.47, 19.47], [-1.26, 3.59, 19.46], [-1.21, 6.17, 20.74], [-2.51, 5.38, 20.76], [-3.78, 3.25, 7.27], [-2.52, 4.76, 7.27], [1.26, 2.65, 8.18], [-0.0, 1.8, 8.18], [-0.0, 0.89, 9.41], [-3.78, 3.56, 9.41], [1.26, 2.67, 10.67], [0.0, 1.78, 10.67], [0.0, 0.89, 11.92], [-3.77, 3.56, 11.92], [1.26, 2.67, 13.18], [0.0, 1.78, 13.18], [0.0, 0.89, 14.44], [-3.77, 3.56, 14.44], [1.26, 2.67, 15.7], [0.0, 1.78, 15.7], [0.0, 0.89, 16.95], [-3.77, 3.56, 16.95], [1.26, 2.66, 18.21], [0.0, 1.78, 18.22], [-0.01, 0.89, 19.5], [-3.77, 3.57, 19.5], [1.25, 2.64, 20.77], [-0.04, 1.83, 20.78], [1.26, 3.25, 7.27], [-0.0, 1.2, 7.27], [-1.26, 2.65, 8.18], [-2.52, 1.8, 8.18], [-0.0, 4.44, 9.41], [1.26, 3.56, 9.41], [-1.26, 2.67, 10.67], [0.0, 5.34, 10.67], [0.0, 4.45, 11.92], [1.26, 3.56, 11.92], [-1.26, 2.67, 13.18], [0.0, 5.34, 13.18], [0.0, 4.45, 14.44], [1.26, 3.56, 14.44], [-1.26, 2.67, 15.7], [0.0, 5.34, 15.7], [0.0, 4.45, 16.95], [1.26, 3.56, 16.95], [-1.26, 2.66, 18.2], [0.0, 5.34, 18.2], [0.01, 4.43, 19.44], [1.26, 3.54, 19.47], [-1.28, 2.65, 20.63], [0.03, 5.3, 20.68], [-1.26, 3.25, 7.27], [-0.0, 4.76, 7.27], [-3.78, 5.09, 42.32], [1.28, 4.18, 43.07], [0.42, 4.79, 40.61], [-2.06, 3.87, 40.54], [-3.41, 4.82, 38.29], [1.5, 4.02, 38.28], [0.36, 4.83, 36.01], [-2.09, 3.89, 36.01], [-3.41, 4.82, 33.74], [1.5, 4.02, 33.74], [0.36, 4.83, 31.46], [-2.09, 3.89, 31.47], [-3.41, 4.82, 29.2], [1.5, 4.02, 29.19], [0.35, 4.82, 26.93], [-2.1, 3.89, 26.93], [-3.43, 4.91, 24.73], [1.47, 4.1, 24.62], [1.23, 4.21, 21.99], [-2.53, 3.81, 22.24]], "largest_force_eV_per_A": 0.095}, "spins_of_the_dangling_bonds": ["from a start with alternating spins, and in our DFT code's spheres, the 6 atoms with dangling bonds on C's joining face keep 0.26 µB, of both signs, when it's bare, and next to none in the joined cell", "spin on the dangling bonds of its joining face lowers C's bare slab by 0.30 J/m², once it's relaxed again", "starting the dangling bonds with spin lowers the joined cell by next to nothing"], "notes_on_the_results": {"warnings": ["Alone, the slab of C has states deep in its gap, as a face that isn't fully reconstructed does. Its bare levels, the dipole and the work may therefore be far from a real surface's, and so may the line-up where the crystals hardly bond.", "Spin–orbit coupling may close or invert InGaSb₂'s gap, so its edges may be out by a few tenths of an eV.", "In r²SCAN's narrower gaps the two crystals' bands overlap, so charge that passes between them may make the offsets too small.", "The dangling bonds' spins were started only in the collinear ways that the method names, on structures that were found without them. r²SCAN often favours magnetism too much, and the real face may have none.", "The comparison with measurements had no search of the whole zone, and took every spin–orbit shift from r²SCAN, so it doesn't test how the edges of InGaSb₂ are found here."]}, "run_times": ["structure search with the learned potential PET-MAD and D3 (92 atoms): 258 s on 16 vCPUs (AMD EPYC).", "r²SCAN+rVV10 potentials and edges of a bulk crystal in our DFT code, 2 runs (2 to 4 atoms): 4 to 7 s each on 16 vCPUs (AMD EPYC).", "HSE06 band edges of a bulk crystal in our DFT code, 2 runs (2 to 4 atoms): 4 to 6 s each on 16 vCPUs (AMD EPYC).", "r²SCAN+rVV10 relaxation of a slab in our DFT code, 5 runs (20 to 92 atoms): 18 to 743 s each on 16 vCPUs (AMD EPYC).", "r²SCAN+rVV10 single point of a slab in our DFT code, 5 runs (20 to 92 atoms): 15 to 64 s each on 16 vCPUs (AMD EPYC).", "r²SCAN+rVV10 single point of a slab, from further starts of its spins, in our DFT code, 4 runs (72 to 92 atoms): 28 to 220 s each on 16 vCPUs (AMD EPYC, Intel Xeon).", "r²SCAN+rVV10 relaxation of a slab, from further starts of its spins, in our DFT code (72 atoms): 100 s on 16 vCPUs (AMD EPYC).", "HSE06 band edges of C, at listed points and over the zone, in our DFT code (2 atoms): 6 s on 16 vCPUs (AMD EPYC).", "HSE06 band edges of InGaSb₂, at listed points and over the zone, in our DFT code (4 atoms): 8 s on 16 vCPUs (AMD EPYC).", "HSE06 band edges of InGaSb₂ over the zone, without and with spin–orbit coupling, each started from r²SCAN, in our DFT code (4 atoms): 70 s on 16 vCPUs (Intel Xeon)."]}